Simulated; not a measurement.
{"reaction": "C6H5NH2 + cyclo[OSiH2OSiH2OSiH2] → C6H5NHSiH2OSiH2OSiH2OH", "site": "cyclo[OSiH2OSiH2OSiH2] stands for a siloxane ring of three Si. The surface is silica.", "what": "Exchange, which opens the ring. It breaks H–N and Si–O, and makes H–O and Si–N.", "about": "In area-selective deposition, unwanted growth often starts at a few sites or flaws of the surface that should stay bare. This is one first reaction at such a site, of a precursor, a fragment of one, an inhibitor, a co-reactant or a by-product. The second reactant is a small molecule that stands for one site of a surface, and its other groups only cap the bonds that would go on into the solid. It's free in the gas, so it lacks the solid's stiffness, crowding and neighbouring sites, and a cap that bends round and binds can set a value or a trend. Each molecule is taken as a monomer, though some dimerise, as many of Al's do. The entropies and rates are those of two free molecules, so they don't give a chance of sticking to a surface. The reaction was listed by rule, so the same pair may react faster in another way, and its molecules may never have been made. A complex may be held by a cap, and needn't be the lowest. Formulas show which atoms were joined at the start, and no multiple bonds.", "method": {"program": "PySCF 2.15.1, in Gaussian basis sets with density fitting. Elements beyond Kr have scalar-relativistic core potentials, and lighter ones no relativity.", "search": "The learned potential OrbMol-v2 searched each molecule's shapes, conformers and spins. It sought the path from random guesses with the bonds half made, and by drawing the free molecules together, and followed each saddle down on both sides. Isomers of one complex are taken to interconvert freely.", "structures": "The lowest few forms of each molecule and the lowest path's saddles were relaxed in ωB97X-D3(BJ), in def2-TZVP with def2-SVP on C and H. So were that path's intermediates, and the reactants' complex and the deepest one where the potential binds them by over 34 kJ/mol, in one whole spin. That functional also gave the harmonic vibrations (by finite differences), the dipoles, the Mayer bond orders and the Hirshfeld charges, whose free atoms are spherical, spin-restricted Hartree–Fock ones.", "energies": "Single points on those structures in def2-TZVPD, with no counterpoise correction. ωB97M-V is the main method, and each molecule has the spin that is lowest in it. Open shells are unrestricted, and so is a singlet saddle, pair's complex or molecule with a partly filled d shell, where ωB97X-D3(BJ) finds that lower. Those states were tested for stability only in that functional, from which the others start. The d⁰ molecules of Cr, Ru and Os were tested too, unless a doubt says otherwise, but are taken as open shells only where all four functionals prefer that by 8 kJ/mol or more, since exact exchange favours it. Other singlet molecules are restricted and untested. r²SCAN has no exact exchange, and usually puts barriers too low. Spin–orbit coupling is left out, but for the levels of free O, OH and halogen atoms, which are from separate first-order PBE0 runs in our DFT code.", "thermal_terms": "Ideal gases at 1 bar, of rigid rotors with unscaled harmonic vibrations, each in one conformer. The entropy of modes under about 100 cm⁻¹ is damped by Grimme's formula. All the methods share these terms.", "rates": "Transition-state theory from the free reactants over each saddle, with Eckart's tunnelling. That is in series with their meeting, as hard spheres 5 Å across, and with the products' parting, by detailed balance with such a meeting (or for a single product, with its falling apart at kT/h). They're forward rates, in the limit of high pressure, with any complex in a steady state. An error of 10 kJ/mol changes one eightfold at 300 °C. The shared entropies' error can be tenfold too, and isn't in the spread."}, "known_errors": ["Against measurements on small molecules, ωB97M-V missed three of our five marks. Its reaction enthalpies are off by 7 kJ/mol on average (8%) in 27 cases with no transition metal, which passed, and by 20 (24%) in 14 with one, which missed. Its 16 rates of abstraction are off threefold on average, which passed. Its 12 other rates are off twentyfold, and their changes between like cases by 106%, which missed. The worst are its only two of transition metals: Ti(NMe2)4 with NH3 is ten million times too slow, for no known reason, and Fe(CO)4 with H2, which changes spin, 20,000 times too fast. Its 20 activation energies are off by 7 kJ/mol (42%), which missed. In that order CCSD(T), which lacks that Ti case, is off by 6%, 16%, elevenfold, eightfold and 21%. Four more cases have no calculated rate. Nearly all the rates are of silanes and germanes, and none is of Mo, W, Ru, Rh or Ir, nor of an exchange between centres, a silylation, an addition to an oxo or a transfer of O.", "In 47 random cases with a rate, most of them small, a separate search from other random starts gave one over ten times higher in 1 (2%), by 300,000 times, and over ten times lower in 2.", "DFT refines only the potential's lowest saddle for a stage, unless that fails. ", "No site's model was checked against a measurement on a surface. So a small difference between two sites may be chance."], "molecules": {"C6H5NH2": {"spin": "singlet", "reacting_bonds": ["H–N 1.01 Å, order 0.98"], "dipole_D": 1.51, "symmetry_number": 1}, "cyclo[OSiH2OSiH2OSiH2]": {"spin": "singlet", "reacting_bonds": ["Si–O 1.64 Å, order 1.11"], "charges_e": ["Si +0.51"], "dipole_D": 0.0, "symmetry_number": 6}, "C6H5NHSiH2OSiH2OSiH2OH": {"spin": "singlet", "reacting_bonds": ["H–O 0.97 Å, order 0.91", "Si–N 1.73 Å, order 1.10"], "charges_e": ["Si +0.46"], "dipole_D": 2.13, "symmetry_number": 1}}, "the_parted_bond_in_the_product": "H–N 4.04 Å, order 0.00", "reaction_enthalpy_at_298_K_kJ_mol": {"ωB97M-V": 6.8, "PW6B95-D3(BJ)": 6.2, "PBE0-D3(BJ)": 2.4, "r²SCAN-D4": 6.9, "range": "4.5 kJ/mol, of values near zero", "signs": "agree"}, "of_which_zero_point_kJ_mol": 0.8, "reaction_entropy_at_298_K_J_mol_K": -150.2, "ωB97M-V_reaction_free_energy_at_1_bar_kJ_mol": {"100 °C": 63.7, "200 °C": 79.8, "300 °C": 95.8, "400 °C": 111.6}, "paths": [{"whole_spin": "singlet", "tries": 160, "path": "The lowest found. A lower one may exist.", "stages": [{"saddle_between": "the reactants' complex and the product, by descents on the potential, whose saddle is like this one", "imaginary_mode_cm-1": "246i", "enthalpy_over_the_free_reactants_at_298_K_kJ_mol": {"ωB97M-V": 114.4, "PW6B95-D3(BJ)": 119.6, "PBE0-D3(BJ)": 109.1, "r²SCAN-D4": 112.1, "range": "10.5 kJ/mol, 9% of their mean size", "signs": "agree"}, "of_which_zero_point_kJ_mol": 1.2, "entropy_at_298_K_J_mol_K": -174.5, "parting": ["H–N 1.09 Å, order 0.75", "Si–O 2.42 Å, order 0.25"], "forming": ["H–O 1.47 Å, order 0.22", "Si–N 1.87 Å, order 0.79"], "charge_on_the_first_reactants_atoms_e": 0.33, "structure_Å": "N 0.00 0.00 0.00; H -0.09 0.80 0.75; H 0.51 -0.81 0.34; C -1.26 -0.36 -0.62; C -1.41 -1.61 -1.22; H -0.59 -2.33 -1.21; C -2.62 -1.93 -1.84; H -2.75 -2.90 -2.31; C -3.66 -1.00 -1.86; H -4.61 -1.24 -2.35; C -3.49 0.25 -1.26; H -4.31 0.98 -1.27; C -2.29 0.58 -0.63; H -2.13 1.55 -0.16; O 2.52 3.45 1.23; Si 0.86 3.58 1.40; H 0.46 4.78 0.62; H 0.58 3.82 2.84; O 0.21 2.23 0.85; Si 1.06 1.06 -1.10; H 0.28 2.16 -1.70; H 1.31 0.07 -2.18; O 2.53 1.32 -0.47; Si 3.22 2.03 0.85; H 4.64 2.27 0.51; H 3.10 1.06 1.97"}]}], "rates": {"°C": [100, 200, 300, 400], "log10_rate_constant_cm3_per_molecule_and_s": {"ωB97M-V": [-31.6, -28.2, -25.9, -24.3], "PW6B95-D3(BJ)": [-32.4, -28.7, -26.4, -24.7], "PBE0-D3(BJ)": [-30.9, -27.6, -25.4, -23.9], "r²SCAN-D4": [-31.3, -27.9, -25.7, -24.1], "range": [1.5, 1.1, 1.0, 0.8]}, "ωB97M-V_log10_chance_per_collision": [-22.1, -18.7, -16.5, -14.9], "ωB97M-V_limited_at_300_°C_by": "a saddle", "ωB97M-V_tunnelling_factor_at_the_highest_saddle": [1.0, 1.0, 1.0, 1.0]}, "run_times": ["search over shapes, conformers and spins, with the learned potential OrbMol-v2, 2 runs (12 to 14 atoms): 23 to 27 s each on 4 vCPUs (AMD EPYC, Intel Xeon).", "ωB97X-D3(BJ) relaxations and vibrations, and single points in four functionals, in PySCF (14 atoms): 452 s on 4 vCPUs (AMD EPYC).", "ωB97X-D3(BJ) relaxations and vibrations, and single points in four functionals, in PySCF (12 atoms): 376 s on 8 vCPUs (AMD EPYC).", "search over shapes, conformers and spins, with the learned potential OrbMol-v2 (26 atoms): 162 s on 16 vCPUs (AMD EPYC).", "ωB97X-D3(BJ) relaxations and vibrations, and single points in four functionals, in PySCF (26 atoms): 3,359 s on 16 vCPUs (AMD EPYC).", "search for a reaction's path, with the learned potential OrbMol-v2, 2 runs (26 atoms): 503 to 965 s each on 16 vCPUs (AMD EPYC, Intel Xeon).", "ωB97X-D3(BJ) saddle search and vibrations, and single points in four functionals, in PySCF (26 atoms): 2,241 s on 16 vCPUs (AMD EPYC)."]}